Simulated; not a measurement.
{"formula": "Sc2MoC2", "space_group": "C2/c", "property": "orbital make-up of the electronic states", "method": {"name": "r²SCAN, with Löwdin's projections of the states", "program": "our DFT code", "known_error": "In our tests on 61 crystals, our DFT code and VASP agreed within 0.05 eV on a centre and 1 point on a share nine times in ten, but another choice of orbitals often changes a share by 10 to 60% of itself, and typically moves a centre by 0.1 eV, or by 0.3 for an early metal's d and 0.7 for a metal's p."}, "notes": ["Our DFT code projects the states on free atoms' orbitals, made orthogonal by Löwdin's method, and our own script averages over energy, so counts and shares are approximate.", "A shell's centre is the mean energy of the middle 80% of its filled states, over all its element's atoms, and its marks are the means around their 10% and 90% points. Its count includes its share of the bonds, so a formally empty shell has one too.", "Energies are from the Fermi level, and states are counted down to −17 eV. A shell may have gaps between its marks, so its centre is a mean and needn't be a level. Weight in a distant band can pull a mark far out, and the centre too.", "Densities of states are of both spins, and are converged to about 5%, except beside narrow peaks and in dips. Those at the Fermi level are averaged over about 0.1 eV, so beside a steep edge they take in its tail.", "The rest of the states lies in shells that aren't named, such as most elements' outer s, or in no orbital, as between the atoms. Most metals' empty p shells aren't projected on, so their neighbours' counts and shares take in part of that weight.", "The d shell of Sc is wide enough to take in part of the neighbours' states, so its weight in the filled states and at the Fermi level can be too high."], "structure": {"cell": {"a": 5.475, "b": 9.779, "c": 5.49, "beta": 107.06}, "sites": [["Sc", "4e", 0, 0.0828, 0.25], ["Sc", "4e", 0, 0.7605, 0.25], ["Mo", "4e", 0, 0.4521, 0.25], ["C", "8f", 0.2301, 0.4173, -0.001]], "relaxed_in": "r²SCAN", "starting_structure": "a guess, made by putting other elements into another crystal's structure, and relaxing or resizing it with learned potentials"}, "values": {"filled_shells": {"Sc 3d": {"electrons_per_atom": 1.8, "centre_eV": -2.32, "lower_mark_eV": null, "upper_mark_eV": -0.3}, "Mo 4d": {"electrons_per_atom": 5.0, "centre_eV": -3.41, "lower_mark_eV": null, "upper_mark_eV": -0.8}, "C 2p": {"electrons_per_atom": 3.3, "centre_eV": -3.53, "lower_mark_eV": -5.1, "upper_mark_eV": -1.9}}, "states_at_the_fermi_level_per_eV_per_atom": 0.48, "mean_states_per_eV_per_atom_in_ranges_from_the_fermi_level": {"−1.5 to 0 eV": 0.48, "−0.3 to 0 eV": 0.51, "0 to 0.3 eV": 0.46, "0 to 1.5 eV": 0.44}, "shares_at_the_fermi_level_percent": {"Sc 3d": 51, "Mo 4d": 29, "C 2p": 11, "the rest": 9}, "states_at_the_fermi_level_per_eV_per_atom_of_its_element": {"Sc 3d": 0.61, "Mo 4d": 0.69, "C 2p": 0.14}}, "ground_state": {"method": "r²SCAN", "program": "our DFT code", "energy_above_hull_meV_per_atom": 0, "magnetic_order": "none"}, "notes_on_the_results": {"notes": ["Part of Sc 3d lies far down, among the s bands, which pull its lower mark down to −7.6 eV, so that isn't given as a value.", "Part of Mo 4d lies far down, among the s bands, which pull its lower mark down to −8.0 eV, so that isn't given as a value.", "Within 1.5 eV of the Fermi level the density of states, per eV and atom and averaged over about 0.1 eV, is highest (0.57) at +0.75 eV. It stays above half of that from −1.63 to +1.08 eV, which reaches beyond those 1.5 eV. Within 1.5 eV of the Fermi level it is lowest (0.27) at +1.15 eV."]}, "run_times": {"this_property": ["Our DFT code, r²SCAN single point with density of states (10 atoms, 448 k-points, 2,548-point k-mesh for the density of states): 31 s on 16 vCPUs (AMD EPYC)."]}}